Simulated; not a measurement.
{"formula": "Sc10Al3Sb3", "space_group": "P-62m", "property": "plasma frequency and Fermi velocity", "method": {"name": "r²SCAN", "program": "The DFT code and BoltzTraP2 26.3.1", "known_error": "In our tests on 28 metals, its plasma frequencies missed the measured ones by 13% in the median and were mostly too high, most of all in the magnets Fe and FeSn, at 1.7 and 2.6 times the measured."}, "notes": ["BoltzTraP2 interpolated the bands from 832 irreducible k-points. The sums over the Fermi surface are at 300 K, without spin–orbit coupling. The plasma frequency is Drude's, unscreened. All electrons are taken to have one mean free path λ, which isn't calculated. Correlations that make electrons heavier are left out.", "These are the figures of the magnetic order that is given, and can change much with that order."], "caution": "The crystal's structure or ground state is in some doubt; see the notes after the results.", "values": {"plasma_frequency_eV": 1.75, "rms_fermi_velocity_1e5_m_per_s": 2.0, "resistivity_times_mean_free_path_1e-16_ohm_m2": 34.5, "lowest_plasma_frequency_eV": 1.47, "highest_plasma_frequency_eV": 1.87, "resistivity_times_mean_free_path_along_best_axis_1e-16_ohm_m2": 30.4, "resistivity_times_mean_free_path_along_worst_axis_1e-16_ohm_m2": 47.4, "spin_polarisation_of_current_percent": 0}, "structure": {"cell": {"a": 8.3, "c": 6}, "sites": [["Sc", "3f", 0.2375, 0, 0], ["Sc", "3g", 0.7637, 0, 0.5], ["Sc", "4h", "1/3", "2/3", 0.2406], ["Al", "3f", 0.6053, 0, 0], ["Sb", "3g", 0.3979, 0, 0.5]], "relaxed_in": "r²SCAN", "starting_structure": "a guess, made by putting other elements into another crystal's structure, and relaxing or resizing it with learned potentials"}, "ground_state": {"method": "r²SCAN", "program": "dft", "energy_above_hull_meV_per_atom": 13, "magnetic_order": "ferromagnetic", "kind_of_order_is_decided_in_this_method": false}, "notes_on_the_results": {"notes": ["The plasma frequency is 1.87 eV in the ab plane and 1.47 along c, with a root mean square of 1.75.", "The resistivity times λ is 30.4 × 10⁻¹⁶ Ω m² in the ab plane and 47.4 along c, with a harmonic mean of 34.5.", "The mean plasma frequency is 1.24 eV for the majority spin and 1.24 eV for the minority spin, which add in squares. In these sums the two spins have 0.27 and 0.38 states per eV and atom, with root-mean-square velocities of 2.18 and 1.86 × 10⁵ m/s. With one relaxation time, the current's spin polarisation is 0%.", "The remaining notes are on the crystal's structure and ground state.", "The magnetic order is undecided, since the lowest states are too close to rank with confidence. DFT often gives a metal weak moments that the real one lacks, so this one's may not be real."]}, "run_times": {"this_property": ["r²SCAN single point with band energies, 10 runs (16 atoms, 324 k-points, spin-polarised): from 57 s (bands at 35 k-points) to 2.2 min (bands at 320 k-points) on 16 vCPUs (AMD EPYC), summing to 16 min.", "BoltzTraP2, band interpolation and Boltzmann transport, 5 runs (16 atoms, 21 bands): from 3 s (144 irreducible k-points) to 13 s (832 irreducible k-points) on 4 vCPUs (AMD EPYC), summing to 30 s.", "Together these used 4.4 vCPU-hours."]}}